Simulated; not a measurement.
{"film": "amorphous In–Ga–Zn oxide (In:Ga:Zn = 2:2:1)", "defect": "an added N₂ molecule", "series": "N₂ molecules in amorphous In–Ga–Zn oxide (In:Ga:Zn = 2:2:1), from site to site", "method": "Plane-wave PAW DFT in our DFT code, at the one k-point (¼, ¼, ¼) and at the film's own fixed lattice. r²SCAN found the structures, with the middle of a smooth cutoff at 330 eV in the searches and then at 540 eV. HSE06, DD-PBE0 and HISS are single points at those structures, at 510 eV. DD-PBE0 has 1/ε∞ = 0.278 of exact exchange, by the film's calculated ε∞, and HISS is a double range-separated hybrid. An even number of electrons was relaxed without spin, and then tested for a lower magnetic state in r²SCAN, but not in the hybrids. \"HSE06, relaxed\" is no single point, but has each structure converged again in HSE06. At each charge DFT relaxed starting structures about the site. Where a first round of those gave a form of the wanted sort, with an even number of electrons, a learned potential proposed more. The lowest form of that sort was taken, which needn't be the lowest in the cell. Where hops were searched, it then settled, step by step, into any lower minimum that it reaches with its charge kept, either over less than 0.2 eV or, if that minimum is no hop away, by a way no higher than its lowest hop. The film wasn't annealed about it. Only whole, neutral N₂ was searched. The first starts lay within about 3.5 Å of the chosen O, and were followed wherever they relaxed to. No dispersion correction was added, which would lower a molecule's energy in the film. Its turning and rattling are treated as harmonic vibrations, which is crude in a wide void. A formation energy counts from the free molecule at rest. The edges are from a 2×2×2 mesh through Γ. Electrons that spread over more than a quarter of the atoms are the band's, and give no value. Atoms' charges and spins, lengths and harmonic wavenumbers are r²SCAN's, the last with all but the defect's own atoms held. A free energy adds the ideal gases, those atoms' modes and an O₂'s spin states, less the chosen O's three modes for each O of the film that those atoms include or replace, and no other change in the film's vibrations or edges. To see whether the glass itself had relaxed, each of r²SCAN's forms was undone and relaxed, which can miss a gain. A form one hop away wasn't, and may include one. It's the end of a hop that was recorded, and others may end lower. In, Ga and Zn count as bonded to O, F or N within 2.65, 2.35 and 2.5 Å, and to Cl within 0.35 more. Two anions are bonded within 2.1 Å, or 2.3 with Cl. A metal's count of O leaves out an added O₂. Its bond to O is broken or made if it passes that length by 0.15 Å on both sides. Coordinates are in Å from the middle of the defect's anions, or from the O that has most of a lone hole, as are a form's distances to the chosen site and to other forms. The film's change leaves out any atom that is added or taken out, with its bonds.", "film's_making": "The film is modelled by 8 cubic, periodic and stoichiometric cells of 168 atoms, with no surface and no hydrogen of their own. A learned potential cooled each from a melt, at 10 K/ps from 1,900 to 700 K, at no pressure. r²SCAN relaxed the cells to zero pressure, though a cube keeps a shear stress of about 1 GPa, and aged them: it put a vacancy (neutral, and +2) or a proton at each O, or a hydride beside each metal atom, relaxed, undid that and relaxed again, and kept any form that was over 0.04 eV lower with no O–O or metal–metal bond. A wider search can still find lower ones. A sputtered or ALD film isn't made so, and its structure may differ.", "known_errors": "At 30 sites of ten such defects in three compositions, r²SCAN's search was repeated with up to twice the starts and other random shakes. Of their 55 forms, 51 kept their energy within 0.05 eV. The other four differed by 0.3 to 0.5 eV (20 to 35% of r²SCAN's mean gap), two each way, so a search can miss a lower form. In cells four times as large, relaxed again in r²SCAN at the lower cutoff and with no new search, 55 formation energies moved by 0.13 eV, and 39 levels by 0.12 (root mean squares; both about 9% of that gap). Those of charged added O, of two holes and of two trapped electrons moved by up to 0.5. At the same structures, 16 r²SCAN levels differed in VASP by 0.04 eV, and 47 formation energies by 0.08 (root mean squares; 3 and 6% of that gap).", "lab_check": "No energy or level of this defect in an amorphous film was compared with a measurement, so those and their trends with composition are unchecked.", "cell": {"atoms": "In28 Ga28 Zn14 O98", "side_Å": 12.92, "film's_density_g/cm³": 5.88}, "site": "cell 1, site 76, an O that was chosen beside its cell's widest void", "cell's_gap_eV": {"r²SCAN": 1.49, "HSE06": 2.59, "DD-PBE0": 3.56, "HISS": 3.53, "HSE06, relaxed": 2.65}, "charges": [{"charge": "0", "starting_structures": "27", "it_is": "an N₂ molecule", "bonds": ["N–N at 1.097 Å"], "its_anions": [{"atom": "N", "its_metals_(and_how_many_O_each_has)": "none", "Bader_charge_e": 0.0}, {"atom": "N", "its_metals_(and_how_many_O_each_has)": "none", "Bader_charge_e": -0.1}], "from_the_chosen_site_Å": 2.62, "film's_change": {"furthest_move": "Zn by 0.88 Å", "move_over_0.5_Å": "1 Zn", "bonds_broken": "1 Zn–O", "bonds_made": "1 Zn–O"}, "atoms_within_3.5_Å_xyz": "N -0.53 -0.15 0.05; N 0.53 0.15 -0.05; Ga -0.41 2.42 -1.20; Zn 0.69 0.48 2.61; Ga 0.90 -2.45 0.90; O -0.51 -2.70 -0.35; O 0.66 1.51 -2.36; O 0.61 -1.46 2.43; O -2.11 1.85 -0.79; O 0.58 2.92 0.26; O 2.21 -2.03 -0.31; Ga -2.83 0.21 -1.21; O -0.76 1.67 2.55; O -1.84 -0.69 -2.48; In 2.51 2.20 0.25; O 2.35 1.20 2.10; O -3.34 -0.92 0.18", "its_own_atoms'_wavenumbers_cm⁻¹": [2355, 276, 260, 189, 135, 131], "formation_energy_eV": {"r²SCAN": 1.0, "HSE06": 1.41, "DD-PBE0": 1.37, "HISS": 1.27, "HSE06, relaxed": 1.41}, "to_add_for_a_free_energy_eV": {"against": "1 bar of N₂", "100 °C": 0.6}}], "note_on_the_runs": "A run of rough relaxations has up to four, with the time of all and the steps of the longest.", "run_times": ["rough r²SCAN relaxations of a search, in our DFT code, 8 runs (168 to 170 atoms): 99 to 2,172 s each on 4 vCPUs (AMD EPYC, Intel Xeon).", "relaxations with a learned potential, and not DFT (170 atoms): 7 s on one shared H100.", "r²SCAN relaxation and single point, in our DFT code, 2 runs (168 to 170 atoms): 379 to 682 s each on 8 vCPUs (Intel Xeon).", "single points in HSE06, DD-PBE0, HISS, with the search for lower states, in our DFT code (170 atoms): 47 s on one H100.", "HSE06 relaxation and single point, in our DFT code (170 atoms): 33 s on one H100.", "r²SCAN force constants by finite differences, in our DFT code, 2 runs (168 to 170 atoms): 397 to 1,397 s each on 8 vCPUs (Intel Xeon).", "the molecule N₂ in each method, with its modes, in our DFT code (2 atoms): 272 s on 8 vCPUs (Intel Xeon).", "rough r²SCAN relaxations of a search, in our DFT code (168 atoms): 8 s on one H200.", "r²SCAN relaxation and single point, in our DFT code (168 atoms): 14 s on one H100.", "single points in HSE06, DD-PBE0, HISS, with the search for lower states, in our DFT code (168 atoms): 48 s on one H200.", "HSE06 relaxation and single point, in our DFT code (168 atoms): 25 s on one H200.", "single points in r²SCAN, HSE06, DD-PBE0, HISS, with the search for lower states, in our DFT code (168 atoms): 119 s on one H200.", "single points in HSE06, with the search for lower states, in our DFT code (168 atoms): 37 s on one H200."]}